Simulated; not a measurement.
{"material": "Cmcm Sr₃Sn₂O₇(100) on Fm-3m AgCl(100)", "family": "junctions of semiconductors and insulators", "design": {"substrate": "AgCl", "film": "Sr3Sn2O7", "fit": 1}, "method": "One abrupt interface between two stoichiometric slabs in vacuum, at 0 K, with the film strained to the substrate. Indices are on the axes of each space group's standard setting. Each crystal was relaxed beforehand in r²SCAN+rVV10 in VASP. The learned potential PET-MAD ranked its faces and endings, and with D3 chose the arrangement, and but for magnetic metals and some other magnets set the film's thinning and inner displacements and each slab's far face, which DFT holds as they are. r²SCAN+rVV10 in our DFT code (PAW, 480 eV, dipole correction) relaxed up to 6 Å on each side of the interface, and the same atoms of each slab alone, for up to three pairs of endings. The values are those of the pair with the highest work of separation less the cost of its two cuts, which is the potential's less what the bare slabs gain in DFT. Band edges are those of the unstrained bulk crystals in HSE06, plus any spin–orbit shift from r²SCAN in VASP, lined up by the atoms' potentials in each slab's middle, and followed to the interface along any field there.", "check_against_measurements": {"summary": "The valence offsets were compared with published measurements on 103 pairs, whatever face was measured, and the conduction offsets on 40, many of them derived from measured gaps. They were 0.91 and 0.93 eV off (root mean square). Half of the valence offsets were within 0.38 eV, but 19 missed by over 1 eV, and the worst by 3.9 eV. Sorted afterwards, those with a face that is said to be made neutral by a partly filled plane, or with a warning of a field, did no better than predicting no change, and those with a gap of over 6 eV were about 1.2 eV off. The work and the dipole are unchecked. About a fifth of the library was added after this comparison: most of its magnets, ordered alloys and semimetals, every crystal of over 24 atoms, and those with Pr, Nd or a noble gas.", "properties": {"valence offset": {"bar": "missed, with a mean error in a change of 0.92 eV, against a bar of 0.35 and 1.76 for predicting no change", "least_change_taken_as_resolved": "0.95 eV"}, "conduction offset": {"bar": "missed, with a mean error in a change of 0.70 eV, against a bar of 0.35 and 1.42 for predicting no change", "least_change_taken_as_resolved": "0.95 eV"}}}, "known_limit": "Our DFT code often warns that a k-mesh, which is shifted off Γ, lacks the crystal's symmetry. For 107 bulk crystals with that warning, the HSE06 gaps were within 0.1 eV of VASP's. Its effect on the slabs is untested.", "warnings": ["Nothing tests how far the two crystals would react in time, or whether this interface could be grown. Other faces, endings or oxygen contents can give very different values."], "caution": "Some of these results are doubtful; see the notes after them.", "substrate": {"formula": "AgCl", "space_group": "Fm-3m", "lattice_lengths_A": [5.502, 5.502, 5.502], "face": "(100)", "cells_in_the_ending": 1, "outer_planes_before_relaxing": "AgCl, AgCl at 2.8 Å", "on_the_relaxed_bare_face": "each element's outermost atom lies at a depth of 0.0 Å for Cl and 0.4 Å for Ag", "hse06_gap_eV": 2.36, "r2scan_rvv10_gap_without_spin_orbit_coupling_eV": 1.42, "spin_orbit_coupling_included": true, "bare_ionisation_energy_eV": 6.34, "bare_electron_affinity_eV": 3.98}, "film": {"formula": "Sr3Sn2O7", "space_group": "Cmcm", "lattice_lengths_A": [20.533, 5.791, 5.709], "face": "(100)", "cells_in_the_ending": 1, "outer_planes_before_relaxing": "Sr₂O₂, Sn₂O₂ at 1.9 Å, O₂ at 2.3 Å", "on_the_relaxed_bare_face": "each element's outermost atom lies at a depth of 0.0 Å for O, 0.1 Å for Sr and 2.1 Å for Sn", "note": "The lattice lengths are the unstrained crystal's, and the bare levels the strained film's.", "hse06_gap_eV": 4.13, "r2scan_rvv10_gap_without_spin_orbit_coupling_eV": 3.16, "spin_orbit_coupling_included": true, "bare_ionisation_energy_eV": 4.95, "bare_electron_affinity_eV": 0.81}, "fit": "1 cell of Sr₃Sn₂O₇(100) on 2 of AgCl(100), with [010] along [001], in 30.3 Å² and 80 atoms; the film is strained by −3.6% and −5.0% in the plane and +4.0% along its normal", "values": {"valence_offset_eV": -1.09, "conduction_offset_eV": 0.69, "work_of_separation_J_per_m2": 1.04, "shortest_distance_across_A": 2.39, "interface_dipole_eV": -2.48, "alignment": "straddling (type I), with the lower conduction edge in AgCl and the higher valence edge in AgCl"}, "standard_errors": {}, "definitions": {"valence_offset_eV": "The film's valence edge less the substrate's.", "conduction_offset_eV": "The film's conduction edge less the substrate's.", "work_of_separation_J_per_m2": "The energy to part the interface into two relaxed slabs, with the film still strained.", "shortest_distance_across_A": "The shortest distance between an atom of the substrate and one of the film.", "interface_dipole_eV": "How far joining raises the film's levels against the substrate's, from where a common vacuum level puts them."}, "search": ["the learned potential PET-MAD, with D3's dispersion, relaxed 32 placings, and has a work of separation of 1.07 J/m² for this one", "AgCl ends, before relaxing and in one cell of its face, in AgCl, AgCl at 2.8 Å", "Sr₃Sn₂O₇ ends, before relaxing and in one cell of its face, in Sr₂O₂, Sn₂O₂ at 1.9 Å, O₂ at 2.3 Å"], "other_endings": [], "bonding": "shortest distance across 2.39 Å (O–Ag, the film's atom first); contacts within 1.17 times their covalent radii and 0.7 Å of both atoms' shortest: O–Ag 6.6 per nm² at 2.39 Å, Sr–Cl 6.6 per nm² at 2.88 Å", "structure": {"cell_A": [[3.891, 3.891, 0.0], [-3.891, 3.891, 0.0], [0.0, 0.0, 56.0]], "symbols": "Ag Cl Ag Cl Ag Cl Ag Cl Ag Cl Ag Cl Ag Cl Ag Cl Ag Cl Ag Cl Ag Cl Ag Cl Ag Cl Ag Cl Ag Cl Ag Cl O O Sr Sr O O Sn Sn O O Sr Sr O O O O Sn Sn O O Sr Sr O O O O Sr Sr O O Sn Sn O O Sr Sr O O O O Sn Sn O O Sr Sr O O", "substrate_atoms": 32, "positions_from_the_learned_potential_A": [[1.95, 1.97, 7.66], [0.01, 0.03, 7.45], [-3.87, 3.91, 10.23], [1.97, 1.97, 10.36], [1.95, 1.95, 13.08], [0.0, 0.0, 13.08], [0.0, 0.0, 15.83], [1.95, 1.95, 15.83], [1.95, 1.95, 18.58], [0.0, 0.0, 18.58], [0.0, 0.0, 21.33], [1.95, 1.95, 21.33], [-1.86, 5.69, 24.01], [0.09, 7.65, 24.15], [0.08, 7.63, 27.13], [-1.88, 5.7, 26.71], [-1.94, 1.97, 7.66], [0.01, 3.92, 7.45], [0.02, 3.91, 10.23], [-1.92, 1.97, 10.36], [-1.95, 1.95, 13.08], [0.0, 3.89, 13.08], [0.0, 3.89, 15.83], [-1.95, 1.95, 15.83], [-1.95, 1.95, 18.58], [0.0, 3.89, 18.58], [0.0, 3.89, 21.33], [-1.95, 1.95, 21.33], [-1.82, 1.82, 24.01], [0.11, 3.79, 24.15], [0.13, 3.79, 27.13], [-1.82, 1.86, 26.71], [-1.79, 1.97, 48.55], [-1.99, 5.65, 48.55], [0.13, 3.68, 48.44], [-3.71, 3.74, 48.44], [2.52, 3.78, 46.59], [0.08, 5.24, 46.58], [2.02, 5.72, 46.48], [-1.86, 5.73, 46.48], [0.08, 2.31, 46.3], [-2.33, 3.78, 46.3], [0.01, 7.77, 44.37], [-0.02, 3.86, 44.37], [-1.68, 5.87, 44.37], [1.89, 5.54, 44.37], [0.09, 2.19, 42.51], [-2.21, 3.78, 42.52], [-1.86, 5.73, 42.28], [2.03, 5.72, 42.28], [2.39, 3.78, 42.08], [0.09, 5.38, 42.08], [-3.7, 3.71, 40.3], [0.15, 3.69, 40.31], [-2.03, 5.59, 40.18], [-1.73, 2.01, 40.18], [0.24, 3.96, 37.86], [-0.08, 7.51, 37.86], [2.1, 5.64, 37.73], [-1.77, 5.66, 37.73], [0.39, 1.83, 36.0], [-1.86, 3.48, 35.99], [0.09, 3.78, 35.77], [0.09, 7.67, 35.77], [2.04, 4.08, 35.5], [-0.21, 5.73, 35.5], [-1.93, 5.83, 33.69], [1.93, 5.8, 33.69], [-3.61, 3.94, 33.67], [-0.06, 3.58, 33.67], [2.03, 4.23, 31.75], [-0.36, 5.73, 31.76], [0.09, 7.68, 31.59], [0.08, 3.77, 31.58], [0.54, 1.84, 31.44], [-1.86, 3.32, 31.44], [-1.76, 5.68, 29.6], [2.08, 5.64, 29.6], [-0.04, 7.58, 29.48], [0.17, 3.91, 29.48]], "relaxed_positions_A": [[1.95, 1.97, 7.66], [0.01, 0.03, 7.45], [-3.87, 3.91, 10.23], [1.97, 1.97, 10.36], [1.95, 1.95, 13.08], [0.0, 0.0, 13.08], [0.0, 0.0, 15.83], [1.95, 1.95, 15.83], [1.95, 1.95, 18.58], [0.0, 0.0, 18.58], [0.0, 0.0, 21.33], [1.95, 1.95, 21.33], [-1.87, 5.72, 24.01], [0.07, 7.68, 24.14], [0.07, 7.65, 27.1], [-1.89, 5.71, 26.71], [-1.94, 1.97, 7.66], [0.01, 3.92, 7.45], [0.02, 3.91, 10.23], [-1.92, 1.97, 10.36], [-1.95, 1.95, 13.08], [0.0, 3.89, 13.08], [0.0, 3.89, 15.83], [-1.95, 1.95, 15.83], [-1.95, 1.95, 18.58], [0.0, 3.89, 18.58], [0.0, 3.89, 21.33], [-1.95, 1.95, 21.33], [-1.85, 1.85, 24.01], [0.09, 3.8, 24.14], [0.12, 3.8, 27.1], [-1.84, 1.87, 26.71], [-1.79, 1.97, 48.55], [-2.0, 5.65, 48.55], [0.12, 3.69, 48.44], [-3.71, 3.74, 48.44], [2.51, 3.79, 46.58], [0.08, 5.24, 46.58], [2.02, 5.72, 46.47], [-1.86, 5.74, 46.47], [0.08, 2.31, 46.3], [-2.33, 3.79, 46.29], [0.0, 7.77, 44.36], [-0.02, 3.86, 44.36], [-1.68, 5.87, 44.37], [1.89, 5.54, 44.37], [0.08, 2.19, 42.51], [-2.21, 3.78, 42.52], [-1.86, 5.73, 42.28], [2.03, 5.73, 42.27], [2.38, 3.78, 42.07], [0.08, 5.38, 42.08], [-3.71, 3.71, 40.3], [0.15, 3.69, 40.3], [-2.03, 5.59, 40.18], [-1.73, 2.01, 40.18], [0.24, 3.96, 37.86], [-0.09, 7.51, 37.85], [2.09, 5.64, 37.73], [-1.77, 5.66, 37.73], [0.38, 1.83, 36.0], [-1.86, 3.49, 35.98], [0.09, 3.78, 35.76], [0.09, 7.67, 35.77], [2.04, 4.08, 35.5], [-0.21, 5.73, 35.5], [-1.93, 5.83, 33.68], [1.93, 5.8, 33.68], [-3.61, 3.94, 33.67], [-0.06, 3.59, 33.67], [2.03, 4.23, 31.75], [-0.36, 5.73, 31.75], [0.09, 7.68, 31.58], [0.08, 3.78, 31.58], [0.55, 1.84, 31.44], [-1.86, 3.32, 31.45], [-1.77, 5.68, 29.58], [2.08, 5.64, 29.58], [-0.04, 7.59, 29.48], [0.17, 3.91, 29.48]], "largest_force_eV_per_A": 0.007}, "notes_on_the_results": {"warnings": ["In the slab of Sr₃Sn₂O₇, the elements' potentials have shifted from the bulk's by amounts that differ by 0.27 eV, and their mean places its edges.", "In the joined cell, through much of the slab of Sr₃Sn₂O₇, some distances between neighbours have changed by about 0.4 Å beyond any strain, so it may no longer have the structure that is named."]}, "run_times": ["structure search with the learned potential PET-MAD and D3 (80 atoms): 149 s on 16 vCPUs (Intel Xeon).", "r²SCAN+rVV10 potentials and edges of a bulk crystal in our DFT code, 2 runs (2 to 24 atoms): 7 to 11 s each on 16 vCPUs (AMD EPYC, Intel Xeon).", "HSE06 band edges of a bulk crystal in our DFT code (2 atoms): 9 s on 16 vCPUs (Intel Xeon).", "HSE06 band edges of a bulk crystal in our DFT code (24 atoms): 8 s on 60 vCPUs (AMD EPYC).", "r²SCAN+rVV10 relaxation of a slab in our DFT code, 3 runs (32 to 80 atoms): 45 to 409 s each on 16 vCPUs (Intel Xeon).", "r²SCAN+rVV10 single point of a slab in our DFT code, 3 runs (32 to 80 atoms): 26 to 137 s each on 16 vCPUs (Intel Xeon)."]}